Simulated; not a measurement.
{"material": "P2/c LuTaO₄(11-1) on P2/c InTaO₄(11-1)", "family": "junctions of semiconductors and insulators", "design": {"substrate": "InTaO4", "film": "LuTaO4", "fit": 1}, "method": "One abrupt interface between two stoichiometric slabs in vacuum, at 0 K, with the film strained to the substrate. Indices are on the axes of each space group's standard setting. Each crystal was relaxed beforehand in r²SCAN+rVV10 in VASP. The learned potential PET-MAD ranked its faces and endings, and with D3 chose the arrangement, and but for magnetic metals and some other magnets set the film's thinning and inner displacements and each slab's far face, which DFT holds as they are. r²SCAN+rVV10 in our DFT code (PAW, 480 eV, dipole correction) relaxed up to 6 Å on each side of the interface, and the same atoms of each slab alone, for up to three pairs of endings. The values are those of the pair with the highest work of separation less the cost of its two cuts, which is the potential's less what the bare slabs gain in DFT. Band edges are those of the unstrained bulk crystals in HSE06, plus any spin–orbit shift from r²SCAN in VASP, lined up by the atoms' potentials in each slab's middle, and followed to the interface along any field there.", "check_against_measurements": {"summary": "The valence offsets were compared with published measurements on 103 pairs, whatever face was measured, and the conduction offsets on 40, many of them derived from measured gaps. They were 0.91 and 0.93 eV off (root mean square). Half of the valence offsets were within 0.38 eV, but 19 missed by over 1 eV, and the worst by 3.9 eV. Sorted afterwards, those with a face that is said to be made neutral by a partly filled plane, or with a warning of a field, did no better than predicting no change, and those with a gap of over 6 eV were about 1.2 eV off. The work and the dipole are unchecked. About a fifth of the library was added after this comparison: most of its magnets, ordered alloys and semimetals, every crystal of over 24 atoms, and those with Pr, Nd or a noble gas.", "properties": {"valence offset": {"bar": "missed, with a mean error in a change of 0.92 eV, against a bar of 0.35 and 1.76 for predicting no change", "least_change_taken_as_resolved": "0.95 eV"}, "conduction offset": {"bar": "missed, with a mean error in a change of 0.70 eV, against a bar of 0.35 and 1.42 for predicting no change", "least_change_taken_as_resolved": "0.95 eV"}}}, "known_limit": "Where our DFT code holds a lanthanide's 4f shell in the core, it uses pslibrary's PAW files with an added f projector. That projector was set by agreement with VASP, so a repeat in VASP isn't wholly independent.", "warnings": ["The 4f electrons of Lu are held in the core, as for a trivalent atom, by pslibrary's PAW files with an added f projector that was set by agreement with VASP.", "Nothing tests how far the two crystals would react in time, or whether this interface could be grown. Other faces, endings or oxygen contents can give very different values."], "substrate": {"formula": "InTaO4", "space_group": "P2/c", "lattice_lengths_A": [4.837, 5.782, 5.162], "face": "(11-1)", "cells_in_the_ending": 1, "outer_planes_before_relaxing": "O₂, O at 0.4 Å, InTaO at 1.0 Å, InTaO at 1.3 Å", "on_the_relaxed_bare_face": "each element's outermost atom lies at a depth of 0.0 Å for O, 0.8 Å for In and 0.9 Å for Ta", "hse06_gap_eV": 5.36, "r2scan_rvv10_gap_without_spin_orbit_coupling_eV": 4.31, "spin_orbit_coupling_included": true, "bare_ionisation_energy_eV": 8.55, "bare_electron_affinity_eV": 3.19}, "film": {"formula": "LuTaO4", "space_group": "P2/c", "lattice_lengths_A": [5.021, 5.373, 5.188], "face": "(11-1)", "cells_in_the_ending": 1, "outer_planes_before_relaxing": "O₃, Lu₂TaO at 0.9 Å, TaO at 1.2 Å, O₃ at 2.0 Å", "on_the_relaxed_bare_face": "each element's outermost atom lies at a depth of 0.0 Å for O, 1.1 Å for Lu and 1.2 Å for Ta", "note": "The lattice lengths are the unstrained crystal's, and the bare levels the strained film's.", "hse06_gap_eV": 5.71, "r2scan_rvv10_gap_without_spin_orbit_coupling_eV": 4.63, "spin_orbit_coupling_included": true, "bare_ionisation_energy_eV": 8.39, "bare_electron_affinity_eV": 2.68}, "fit": "1 cell of LuTaO₄(11-1) on 1 of InTaO₄(11-1), with [101] along [101], in 47.5 Å² and 144 atoms; the film is strained by +3.8% and +1.8% in the plane and −2.4% along its normal", "values": {"valence_offset_eV": 0.14, "conduction_offset_eV": 0.48, "work_of_separation_J_per_m2": 2.61, "shortest_distance_across_A": 1.98, "interface_dipole_eV": -0.03, "alignment": "between types I and II, as the two valence edges are nearly level"}, "standard_errors": {}, "definitions": {"valence_offset_eV": "The film's valence edge less the substrate's.", "conduction_offset_eV": "The film's conduction edge less the substrate's.", "work_of_separation_J_per_m2": "The energy to part the interface into two relaxed slabs, with the film still strained.", "shortest_distance_across_A": "The shortest distance between an atom of the substrate and one of the film.", "interface_dipole_eV": "How far joining raises the film's levels against the substrate's, from where a common vacuum level puts them."}, "search": ["the learned potential PET-MAD, with D3's dispersion, relaxed 32 placings, and has a work of separation of 2.49 J/m² for this one", "InTaO₄ ends, before relaxing and in one cell of its face, in O₂, O at 0.4 Å, InTaO at 1.0 Å, InTaO at 1.3 Å", "LuTaO₄ ends, before relaxing and in one cell of its face, in O₃, Lu₂TaO at 0.9 Å, TaO at 1.2 Å, O₃ at 2.0 Å"], "other_endings": [], "bonding": "shortest distance across 1.98 Å (O–Ta, the film's atom first); contacts within 1.17 times their covalent radii and 0.7 Å of both atoms' shortest: O–Ta 2.1 per nm² at 1.98 Å, Ta–O 2.1 per nm² at 1.98 Å, O–In 4.2 per nm² at 2.14–2.21 Å, Lu–O 4.2 per nm² at 2.14–2.28 Å", "structure": {"cell_A": [[6.992, 0.0, 0.0], [3.264, 6.795, 0.0], [0.0, 0.0, 50.4]], "symbols": "O O O Ta In O O In Ta O O O O O O Ta In O O In Ta O O O O O O Ta In O O In Ta O O O O O O Ta In O O In Ta O O O O O O Ta In O O In Ta O O O O O O Ta In O O In Ta O O O O O O O Ta Lu Lu Ta O O O O O O O O Ta Lu Lu Ta O O O O O O O O Ta Lu Lu Ta O O O O O O O O Ta Lu Lu Ta O O O O O O O O Ta Lu Lu Ta O O O O O O O O Ta Lu Lu Ta O O O O", "substrate_atoms": 72, "positions_from_the_learned_potential_A": [[2.05, 0.81, 7.33], [4.73, 0.9, 7.45], [7.12, 2.93, 7.58], [6.76, 6.57, 8.27], [5.14, 2.87, 8.14], [3.05, 3.4, 8.15], [5.32, 5.09, 8.16], [3.32, 5.52, 8.7], [1.53, 2.2, 8.48], [8.19, 5.46, 9.02], [7.22, 0.72, 9.36], [3.01, 0.87, 9.68], [5.35, 2.68, 10.27], [8.12, 2.79, 10.4], [3.48, 4.8, 10.72], [6.79, 1.38, 11.17], [8.38, 4.74, 11.18], [6.3, 5.24, 11.34], [5.37, 0.14, 11.47], [3.29, 0.63, 11.73], [4.91, 3.99, 11.67], [1.18, 0.56, 12.17], [3.49, 2.6, 12.42], [6.29, 2.71, 12.59], [8.62, 4.55, 13.32], [4.43, 4.65, 13.49], [6.75, 6.7, 13.74], [3.03, 3.24, 14.24], [4.66, 6.62, 14.25], [6.3, 0.32, 14.4], [1.62, 2.02, 14.54], [6.52, 2.51, 14.69], [8.16, 5.89, 14.7], [4.44, 2.42, 15.2], [6.76, 4.48, 15.45], [2.56, 4.58, 15.62], [4.89, 6.42, 16.35], [7.69, 6.53, 16.52], [6.75, 1.79, 16.78], [6.29, 5.12, 17.27], [4.66, 1.7, 17.29], [2.57, 2.19, 17.44], [4.88, 3.89, 17.58], [2.8, 4.39, 17.73], [1.16, 0.97, 17.74], [7.7, 4.3, 18.24], [10.02, 6.36, 18.49], [5.83, 6.46, 18.66], [4.89, 1.5, 19.39], [7.69, 1.6, 19.56], [3.02, 3.66, 19.81], [6.29, 0.19, 20.31], [7.92, 3.57, 20.3], [5.84, 4.08, 20.47], [8.14, 5.77, 20.62], [6.06, 6.27, 20.75], [4.43, 2.85, 20.76], [3.98, 6.18, 21.27], [3.05, 1.43, 21.52], [5.84, 1.55, 21.69], [8.15, 3.36, 22.38], [3.98, 3.49, 22.58], [6.27, 5.56, 22.85], [2.59, 2.05, 23.34], [4.19, 5.45, 23.36], [9.11, 5.97, 23.48], [1.16, 0.85, 23.67], [6.07, 1.38, 23.77], [7.72, 4.72, 23.74], [4.0, 1.27, 24.33], [6.31, 3.35, 24.57], [2.15, 3.45, 24.64], [6.14, 3.24, 43.07], [2.07, 3.19, 42.57], [3.62, 0.77, 42.71], [0.72, 0.28, 42.27], [7.23, 4.13, 41.9], [5.64, 1.12, 41.94], [3.62, 4.74, 41.74], [2.19, 1.42, 41.8], [8.59, 5.61, 41.92], [5.77, 5.05, 41.08], [7.36, 2.58, 40.8], [3.92, 2.65, 40.83], [2.38, 0.87, 39.9], [5.59, 0.84, 39.75], [3.44, 5.27, 39.64], [7.65, 4.79, 39.07], [3.95, 2.08, 38.98], [5.58, 5.64, 38.95], [7.39, 2.43, 38.66], [9.0, 6.0, 38.64], [5.32, 3.29, 38.54], [2.49, 2.84, 38.06], [4.08, 0.41, 37.86], [0.41, 0.4, 37.76], [9.22, 5.43, 36.79], [5.54, 5.43, 36.69], [7.16, 2.99, 36.53], [4.3, 2.52, 35.99], [3.86, 6.64, 35.9], [2.25, 3.39, 35.85], [4.04, 0.19, 35.67], [5.69, 3.74, 35.63], [1.99, 1.06, 35.54], [6.13, 0.59, 34.99], [4.01, 4.95, 34.84], [7.33, 4.94, 34.74], [5.88, 3.18, 33.76], [2.21, 3.17, 33.66], [3.82, 0.74, 33.51], [0.97, 0.27, 32.96], [7.52, 4.38, 32.88], [5.91, 1.14, 32.83], [3.97, 4.73, 32.65], [2.36, 1.49, 32.6], [8.91, 5.6, 32.52], [6.06, 5.13, 31.97], [7.67, 2.69, 31.82], [4.0, 2.69, 31.72], [2.57, 0.92, 30.75], [5.81, 0.94, 30.63], [3.72, 5.35, 30.46], [7.89, 4.89, 29.88], [4.15, 2.15, 29.84], [5.82, 5.7, 29.78], [7.57, 2.57, 29.58], [9.28, 6.1, 29.52], [5.52, 3.38, 29.51], [2.69, 2.9, 28.94], [4.34, 0.52, 28.7], [0.55, 0.58, 28.65], [9.54, 5.52, 27.66], [5.59, 5.53, 27.61], [7.32, 3.25, 27.41], [4.52, 2.79, 26.77], [4.06, 6.78, 26.78], [2.43, 3.51, 26.77], [4.23, 0.51, 26.49], [5.92, 3.99, 26.39], [2.16, 1.23, 26.48], [6.34, 0.76, 25.87], [4.36, 5.26, 25.5], [7.37, 5.33, 25.59]], "relaxed_positions_A": [[2.05, 0.81, 7.33], [4.73, 0.9, 7.45], [7.12, 2.93, 7.58], [6.76, 6.57, 8.27], [5.14, 2.87, 8.14], [3.05, 3.4, 8.15], [5.32, 5.09, 8.16], [3.32, 5.52, 8.7], [1.53, 2.2, 8.48], [8.19, 5.46, 9.02], [7.22, 0.72, 9.36], [3.01, 0.87, 9.68], [5.35, 2.68, 10.27], [8.12, 2.79, 10.4], [3.48, 4.8, 10.72], [6.79, 1.38, 11.17], [8.38, 4.74, 11.18], [6.3, 5.24, 11.34], [5.37, 0.14, 11.47], [3.29, 0.63, 11.73], [4.91, 3.99, 11.67], [1.18, 0.56, 12.17], [3.49, 2.6, 12.42], [6.29, 2.71, 12.59], [8.62, 4.55, 13.32], [4.43, 4.65, 13.49], [6.75, 6.7, 13.74], [3.03, 3.24, 14.24], [4.66, 6.62, 14.25], [6.3, 0.32, 14.4], [1.62, 2.02, 14.54], [6.52, 2.51, 14.69], [8.16, 5.89, 14.7], [4.44, 2.42, 15.2], [6.76, 4.48, 15.45], [2.56, 4.58, 15.62], [4.89, 6.42, 16.35], [7.69, 6.53, 16.52], [6.75, 1.79, 16.78], [6.29, 5.12, 17.27], [4.66, 1.7, 17.29], [2.57, 2.19, 17.44], [4.88, 3.89, 17.58], [2.8, 4.39, 17.73], [1.16, 0.97, 17.74], [7.7, 4.3, 18.24], [10.02, 6.36, 18.49], [5.83, 6.46, 18.66], [4.89, 1.5, 19.39], [7.7, 1.61, 19.56], [3.02, 3.67, 19.81], [6.3, 0.2, 20.32], [7.92, 3.57, 20.31], [5.84, 4.08, 20.47], [8.15, 5.77, 20.62], [6.06, 6.27, 20.76], [4.43, 2.85, 20.77], [3.98, 6.18, 21.27], [3.04, 1.44, 21.53], [5.84, 1.55, 21.69], [8.15, 3.37, 22.4], [3.98, 3.49, 22.59], [6.28, 5.56, 22.85], [2.59, 2.06, 23.36], [4.2, 5.45, 23.37], [9.11, 5.98, 23.48], [1.17, 0.86, 23.67], [6.07, 1.38, 23.79], [7.72, 4.73, 23.76], [4.0, 1.28, 24.34], [6.31, 3.35, 24.58], [2.14, 3.45, 24.67], [6.13, 3.2, 43.04], [2.06, 3.15, 42.54], [3.61, 0.74, 42.68], [0.71, 0.25, 42.24], [7.22, 4.1, 41.87], [5.63, 1.08, 41.9], [3.6, 4.71, 41.71], [2.18, 1.39, 41.77], [8.57, 5.57, 41.88], [5.76, 5.01, 41.05], [7.35, 2.55, 40.77], [3.91, 2.61, 40.8], [2.37, 0.84, 39.87], [5.58, 0.8, 39.71], [3.43, 5.23, 39.6], [7.64, 4.75, 39.04], [3.94, 2.05, 38.95], [5.57, 5.61, 38.91], [7.38, 2.39, 38.63], [8.99, 5.97, 38.61], [5.31, 3.26, 38.51], [2.48, 2.81, 38.03], [4.07, 0.37, 37.83], [0.4, 0.37, 37.73], [9.2, 5.4, 36.75], [5.53, 5.39, 36.66], [7.15, 2.96, 36.5], [4.29, 2.49, 35.95], [3.85, 6.6, 35.87], [2.24, 3.36, 35.82], [4.03, 0.15, 35.64], [5.68, 3.71, 35.6], [1.98, 1.02, 35.51], [6.12, 0.56, 34.96], [4.0, 4.91, 34.81], [7.32, 4.91, 34.71], [5.87, 3.14, 33.73], [2.2, 3.14, 33.63], [3.81, 0.7, 33.48], [0.96, 0.23, 32.93], [7.51, 4.34, 32.85], [5.9, 1.1, 32.8], [3.96, 4.69, 32.62], [2.35, 1.45, 32.57], [8.9, 5.56, 32.49], [6.05, 5.1, 31.94], [7.66, 2.66, 31.78], [3.99, 2.65, 31.68], [2.58, 0.87, 30.72], [5.78, 0.9, 30.63], [3.73, 5.32, 30.45], [7.87, 4.85, 29.86], [4.15, 2.11, 29.82], [5.82, 5.66, 29.79], [7.56, 2.56, 29.58], [9.28, 6.07, 29.51], [5.52, 3.35, 29.5], [2.67, 2.86, 28.93], [4.35, 0.5, 28.66], [0.51, 0.59, 28.64], [9.57, 5.47, 27.66], [5.57, 5.51, 27.64], [7.33, 3.25, 27.41], [4.51, 2.78, 26.77], [4.06, 6.77, 26.79], [2.42, 3.48, 26.79], [4.23, 0.52, 26.49], [5.91, 3.99, 26.41], [2.17, 1.22, 26.49], [6.33, 0.74, 25.89], [4.38, 5.26, 25.5], [7.35, 5.35, 25.6]], "largest_force_eV_per_A": 0.018}, "run_times": ["structure search with the learned potential PET-MAD and D3 (144 atoms): 292 s on 16 vCPUs (Intel Xeon).", "r²SCAN+rVV10 potentials and edges of a bulk crystal in our DFT code (12 atoms): 5 s on 16 vCPUs (AMD EPYC).", "HSE06 band edges of a bulk crystal in our DFT code (12 atoms): 8 s on 16 vCPUs (AMD EPYC).", "r²SCAN+rVV10 potentials and edges of a bulk crystal in our DFT code (12 atoms): 5 s on 16 vCPUs (AMD EPYC).", "HSE06 band edges of a bulk crystal in our DFT code (12 atoms): 39 s on 16 vCPUs (AMD EPYC).", "r²SCAN+rVV10 relaxation of a slab in our DFT code, 2 runs (72 to 144 atoms): 317 to 2,825 s each on 16 vCPUs (AMD EPYC).", "r²SCAN+rVV10 single point of a slab in our DFT code, 2 runs (72 to 144 atoms): 88 to 631 s each on 16 vCPUs (AMD EPYC).", "r²SCAN+rVV10 relaxation of a slab in our DFT code (72 atoms): 90 s on 16 vCPUs (AMD EPYC).", "r²SCAN+rVV10 single point of a slab in our DFT code (72 atoms): 76 s on 16 vCPUs (Intel Xeon)."]}